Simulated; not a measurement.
{"formula": "Sr6Lu2Al4O15", "space_group": "C2", "property": "Bader charges", "method": {"name": "r²SCAN, with Bader's analysis of the density", "program": "our DFT code", "known_error": "In our tests on over 100 crystals, our DFT code's and VASP's mean charges of an element differed by 0.01 e in the median, and by about 0.3 e at most, in perchlorates, where our DFT code's match a calculation with all the electrons."}, "notes": ["Sites are numbered by element in the order of the structure's list, and are given only where an element's atoms differ by 0.05 e or more.", "A Bader charge is not an oxidation state: in a salt it's usually smaller, and in an alloy it also counts how the atoms share the space.", "Our own script averages the atoms' charges, and gives any maximum of the density on a bond between two like atoms of a non-metal or metalloid to those atoms.", "The remaining notes are on the crystal's structure and ground state.", "The gap in r²SCAN is typically 20 to 30% too narrow, by our tests."], "structure": {"cell": {"a": 17.457, "b": 5.705, "c": 7.646, "beta": 90.94}, "sites": [["Sr", "2a", 0, 0, 0], ["Sr", "2b", 0, 0.9358, 0.5], ["Sr", "4c", 0.1603, 0.5582, 0.9694], ["Sr", "4c", 0.1734, 0.5382, 0.5023], ["Lu", "4c", 0.1573, 0.0354, 0.2468], ["Al", "4c", 0.0137, 0.5, 0.2273], ["Al", "4c", 0.1912, 0.0461, 0.756], ["O", "2a", 0, 0.497, 0], ["O", "4c", 0.0466, 0.2173, 0.2742], ["O", "4c", 0.0708, 0.6114, 0.6913], ["O", "4c", 0.0881, 0.7087, 0.2575], ["O", "4c", 0.1382, 0.0315, 0.9506], ["O", "4c", 0.1599, 0.0371, 0.535], ["O", "4c", 0.2391, 0.3196, 0.2271], ["O", "4c", 0.2424, 0.3123, 0.7672]], "relaxed_in": "r²SCAN", "starting_structure": "a guess, made by putting other elements into another crystal's structure, and relaxing or resizing it with learned potentials"}, "values": {"mean_charges_e": {"Sr": 1.61, "Lu": 2.18, "Al": 2.54, "O": -1.61}, "charges_of_unlike_sites_e": {"O1": -1.7, "O2": -1.6, "O3": -1.62, "O4": -1.61, "O5": -1.61, "O6": -1.6, "O7": -1.6, "O8": -1.59}, "mean_basin_volumes_Å3": {"Sr": 16.7, "Lu": 11.5, "Al": 3.6, "O": 16.2}}, "ground_state": {"method": "r²SCAN", "program": "our DFT code", "energy_above_hull_meV_per_atom": 0, "magnetic_order": "none"}, "run_times": {"this_property": ["Our DFT code, r²SCAN single point with Bader charges (27 atoms, 120 k-points): 25 s on 16 vCPUs (Intel Xeon)."]}}